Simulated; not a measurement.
{"series": "Substitutes for Au, and its vacancy, at the 1/2⟨110⟩ edge dislocation in Au", "what_changes": "the defect", "about": "These values are gathered from the members' own records, and the series may have further members that aren't given here. A pair of members is compared in the methods that have both. The methods disagree on it if two put it in opposite orders, each by more than any stated margin, and it's otherwise too close to tell if one is within that margin. Signs are counted likewise. A percentage is null where the mean size is within the margin. Agreement between methods doesn't show that they're right.", "quantities": [{"quantity": "the binding energy at the best place found, in eV (positive for attraction)", "methods_and_checks": ["Plane-wave PAW DFT, on periodic arrays of dislocations 1 to 4 nm apart. PBEsol relaxed the structures, or RPBE those of Fe, Co and Ni, and the other methods are single points. This kind of calculation narrowly missed its check against measurements. r²SCAN gave 9 of 13 bindings within a factor of 1.5 (median error 18%), while H in Al, N in Fe, O in Ta and Ag in Al were 36 to 70% too weak. Differences between like cases had 13 of 16 signs right, but a median error of 53%, where 50% was allowed. That covers only the hosts Al, Fe, Ni, Cu, Ag, Ta and W."], "members": [{"member": "vacancy", "PBEsol": 0.09, "r²SCAN": 0.05, "RPBE": 0.02}, {"member": "Mg", "PBEsol": 0.06, "r²SCAN": 0.06, "RPBE": 0.06}, {"member": "Al", "note": "Its record lists doubts.", "PBEsol": 0.2}, {"member": "Si", "note": "Its record lists doubts.", "RPBE": 0.4}, {"member": "P", "note": "Its record lists doubts."}, {"member": "S"}, {"member": "Ar"}, {"member": "Sc", "PBEsol": 0.07, "r²SCAN": 0.09, "RPBE": 0.08}, {"member": "Ti", "note": "Its record lists doubts.", "PBEsol": -0.03, "r²SCAN": 0.0, "RPBE": 0.01}, {"member": "V", "note": "Its record lists doubts.", "PBEsol": -0.01, "r²SCAN": 0.0, "RPBE": -0.01}, {"member": "Cr", "note": "Its record lists doubts.", "PBEsol": 0.01, "r²SCAN": 0.0, "RPBE": 0.0}, {"member": "Mn", "note": "Its record lists doubts.", "PBEsol": 0.02, "r²SCAN": 0.02, "RPBE": 0.03}, {"member": "Fe", "PBEsol": 0.07, "r²SCAN": 0.07, "RPBE": 0.06}, {"member": "Co", "PBEsol": 0.09, "r²SCAN": 0.05, "RPBE": 0.04}, {"member": "Ni", "PBEsol": 0.12, "r²SCAN": 0.11, "RPBE": 0.08}, {"member": "Cu", "PBEsol": 0.11, "r²SCAN": 0.09, "RPBE": 0.07}, {"member": "Zn", "PBEsol": 0.13, "r²SCAN": 0.14, "RPBE": 0.11}, {"member": "Ga", "note": "Its record lists doubts.", "PBEsol": 0.2}, {"member": "Ge", "note": "Its record lists doubts.", "PBEsol": 0.16, "r²SCAN": 0.2}, {"member": "Y", "r²SCAN": 0.4}, {"member": "Zr", "PBEsol": 0.07, "r²SCAN": 0.09, "RPBE": 0.06}, {"member": "Nb", "note": "Its record lists doubts.", "PBEsol": -0.06, "r²SCAN": -0.01, "RPBE": -0.01}, {"member": "Mo", "note": "Its record lists doubts.", "PBEsol": -0.05, "r²SCAN": -0.07, "RPBE": -0.05}, {"member": "Ru", "note": "Its record lists doubts.", "PBEsol": -0.05, "r²SCAN": -0.11, "RPBE": -0.06}, {"member": "Rh", "note": "Its record lists doubts.", "PBEsol": 0.0, "r²SCAN": -0.01, "RPBE": -0.02}, {"member": "Pd", "note": "Its record lists doubts.", "PBEsol": 0.02, "r²SCAN": 0.0, "RPBE": 0.0}, {"member": "Ag", "note": "Its record lists doubts.", "PBEsol": 0.01, "r²SCAN": 0.02, "RPBE": 0.02}, {"member": "In"}, {"member": "Sn", "note": "Its record lists doubts.", "r²SCAN": 0.3}, {"member": "Sb", "note": "Its record lists doubts."}, {"member": "Hf", "note": "Its record lists doubts.", "PBEsol": 0.04, "r²SCAN": 0.06, "RPBE": 0.06}, {"member": "Ta", "note": "Its record lists doubts.", "PBEsol": -0.02, "r²SCAN": 0.03, "RPBE": 0.03}, {"member": "W", "note": "Its record lists doubts.", "PBEsol": -0.02, "r²SCAN": 0.01, "RPBE": 0.03}, {"member": "Re", "note": "Its record lists doubts.", "PBEsol": -0.02, "r²SCAN": -0.04, "RPBE": -0.02}, {"member": "Os", "note": "Its record lists doubts.", "PBEsol": -0.02, "r²SCAN": 0.02, "RPBE": 0.01}, {"member": "Ir", "note": "Its record lists doubts.", "PBEsol": 0.01, "r²SCAN": 0.02, "RPBE": 0.02}, {"member": "Pt", "note": "Its record lists doubts.", "PBEsol": 0.02, "r²SCAN": 0.02, "RPBE": 0.01}, {"member": "Bi", "note": "Its record lists doubts."}]}]}